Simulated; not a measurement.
{"series": "Diffusion of Os along interfaces of Rh (fcc)", "what_changes": "the liner or cap", "about": "These values are gathered from the members' own records, and the series may have further members that aren't given here. A pair of members is compared in the methods that have both. The methods disagree on it if two put it in opposite orders, each by more than any stated margin, and it's otherwise too close to tell if one is within that margin. Signs are counted likewise. A percentage is null where the mean size is within the margin. Agreement between methods doesn't show that they're right.", "quantities": [{"quantity": "activation energy in the easiest direction, in eV", "methods_and_checks": ["r²SCAN forms and saddles in the DFT code, from a learned potential's search, with the other methods as single points on those structures, scaled to their own lattices. They're at 0 K, with one defect in a small periodic cell. Each activation energy counts from the lowest state in its own cell, so an interface that binds the mover can have a higher one than the crystal and still carry more. H, B, C, N and O were made to travel only as interstitials. Guests weren't tried inside the liner or cap. This sort missed its lab check, of activation energies along wires' interfaces. Differences between liners or caps were off by 0.39 eV, or 128% of their measured size. Real liners and caps are often amorphous, and ours are crystals."], "members": [{"member": "coincidence interface of Rh(111) with O-terminated α-quartz SiO2(0001)", "note": "For Os as an interstitial, or on a site beside an interstitial Rh atom, at the interface: at its highest point in either direction the two sides have sheared by 0.5 Å, which one defect couldn't do to a wide interface, so that barrier may depend on the cell's width.", "r²SCAN": 3.19, "PBEsol": 3.42, "RPBE": 3.03}, {"member": "coincidence interface of Rh(111) with Ti-terminated TiN(111)", "note": "For Os in place of Rh, with one Rh vacancy, at the interface: the host can rebuild around it into a structure that is 0.66 eV lower in r²SCAN, at the relaxations' settings. That was set aside, so its forms here are only metastable, and a route through rebuilt ones might have a lower top.", "r²SCAN": 3.94, "PBEsol": 4.26, "RPBE": 3.72}, {"member": "coincidence interface of Rh(111) with β-Si3N4(0001)", "r²SCAN": 3.43, "PBEsol": 3.72, "RPBE": 3.23}], "agreement": {"margin": 0.05, "all methods": {"on_each_member's_sign": {"agree": 3, "disagree": 0}, "on_each_pair's_order": {"agree": 3, "disagree": 0}}, "PBEsol against r²SCAN": {"on_each_member's_sign": {"agree": 3, "disagree": 0}, "on_each_pair's_order": {"agree": 3, "disagree": 0}, "mean_difference": 0.28, "mean_absolute_difference_as_percent_of_the_mean_size": 8.0, "mean_absolute_difference_in_changes_between_members_as_percent_of_their_mean_size": 12.0}, "RPBE against r²SCAN": {"on_each_member's_sign": {"agree": 3, "disagree": 0}, "on_each_pair's_order": {"agree": 3, "disagree": 0}, "mean_difference": -0.193, "mean_absolute_difference_as_percent_of_the_mean_size": 5.5, "mean_absolute_difference_in_changes_between_members_as_percent_of_their_mean_size": 8.0}}}, {"quantity": "segregation energy of the lowest state, in eV (negative where it's bound)", "methods_and_checks": ["r²SCAN forms and saddles in the DFT code, from a learned potential's search, with the other methods as single points on those structures, scaled to their own lattices. They're at 0 K, with one defect in a small periodic cell. Each activation energy counts from the lowest state in its own cell, so an interface that binds the mover can have a higher one than the crystal and still carry more. H, B, C, N and O were made to travel only as interstitials. Guests weren't tried inside the liner or cap. This sort missed its lab check, of activation energies along wires' interfaces. Differences between liners or caps were off by 0.39 eV, or 128% of their measured size. Real liners and caps are often amorphous, and ours are crystals."], "members": [{"member": "coincidence interface of Rh(111) with O-terminated α-quartz SiO2(0001)", "note": "For Os as an interstitial, or on a site beside an interstitial Rh atom, at the interface: at its highest point in either direction the two sides have sheared by 0.5 Å, which one defect couldn't do to a wide interface, so that barrier may depend on the cell's width. For Os in place of Rh, with one Rh vacancy, in the perfect crystal: the final single point at its highest point in any direction is magnetic, which lowers it by 0.06 eV in r²SCAN, and it wasn't relaxed in that state.", "r²SCAN": -0.37, "PBEsol": -0.44, "RPBE": -0.67}, {"member": "coincidence interface of Rh(111) with Ti-terminated TiN(111)", "note": "For Os in place of Rh, with one Rh vacancy, at the interface: the host can rebuild around it into a structure that is 0.66 eV lower in r²SCAN, at the relaxations' settings. That was set aside, so its forms here are only metastable, and a route through rebuilt ones might have a lower top. For Os in place of Rh, with one Rh vacancy, in the perfect crystal: the final single point at its highest point in any direction is magnetic, which lowers it by 0.06 eV in r²SCAN, and it wasn't relaxed in that state.", "r²SCAN": 0.16, "PBEsol": 0.12, "RPBE": 0.13}, {"member": "coincidence interface of Rh(111) with β-Si3N4(0001)", "note": "For Os in place of Rh, with one Rh vacancy, in the perfect crystal: the final single point at its highest point in any direction is magnetic, which lowers it by 0.06 eV in r²SCAN, and it wasn't relaxed in that state.", "r²SCAN": -0.1, "PBEsol": -0.13, "RPBE": -0.09}], "agreement": {"margin": 0.05, "all methods": {"on_each_member's_sign": {"agree": 3, "disagree": 0}, "on_each_pair's_order": {"agree": 3, "disagree": 0}}, "PBEsol against r²SCAN": {"on_each_member's_sign": {"agree": 3, "disagree": 0}, "on_each_pair's_order": {"agree": 3, "disagree": 0}, "mean_difference": -0.0467, "mean_absolute_difference_as_percent_of_the_mean_size": 22.2, "mean_absolute_difference_in_changes_between_members_as_percent_of_their_mean_size": 7.5}, "RPBE against r²SCAN": {"on_each_member's_sign": {"agree": 3, "disagree": 0}, "on_each_pair's_order": {"agree": 3, "disagree": 0}, "mean_difference": -0.107, "mean_absolute_difference_as_percent_of_the_mean_size": 54.0, "mean_absolute_difference_in_changes_between_members_as_percent_of_their_mean_size": 58.5}}}, {"quantity": "activation energy in the easiest direction less the perfect crystal's, in eV", "methods_and_checks": ["r²SCAN forms and saddles in the DFT code, from a learned potential's search, with the other methods as single points on those structures, scaled to their own lattices. They're at 0 K, with one defect in a small periodic cell. Each activation energy counts from the lowest state in its own cell, so an interface that binds the mover can have a higher one than the crystal and still carry more. H, B, C, N and O were made to travel only as interstitials. Guests weren't tried inside the liner or cap. This sort missed its lab check, of activation energies along wires' interfaces. Differences between liners or caps were off by 0.39 eV, or 128% of their measured size. Real liners and caps are often amorphous, and ours are crystals."], "members": [{"member": "coincidence interface of Rh(111) with O-terminated α-quartz SiO2(0001)", "note": "For Os as an interstitial, or on a site beside an interstitial Rh atom, at the interface: at its highest point in either direction the two sides have sheared by 0.5 Å, which one defect couldn't do to a wide interface, so that barrier may depend on the cell's width. For Os in place of Rh, with one Rh vacancy, in the perfect crystal: the final single point at its highest point in any direction is magnetic, which lowers it by 0.06 eV in r²SCAN, and it wasn't relaxed in that state.", "r²SCAN": -1.19, "PBEsol": -1.39, "RPBE": -1.11}, {"member": "coincidence interface of Rh(111) with Ti-terminated TiN(111)", "note": "For Os in place of Rh, with one Rh vacancy, at the interface: the host can rebuild around it into a structure that is 0.66 eV lower in r²SCAN, at the relaxations' settings. That was set aside, so its forms here are only metastable, and a route through rebuilt ones might have a lower top. For Os in place of Rh, with one Rh vacancy, in the perfect crystal: the final single point at its highest point in any direction is magnetic, which lowers it by 0.06 eV in r²SCAN, and it wasn't relaxed in that state.", "r²SCAN": -0.45, "PBEsol": -0.55, "RPBE": -0.42}, {"member": "coincidence interface of Rh(111) with β-Si3N4(0001)", "note": "For Os in place of Rh, with one Rh vacancy, in the perfect crystal: the final single point at its highest point in any direction is magnetic, which lowers it by 0.06 eV in r²SCAN, and it wasn't relaxed in that state.", "r²SCAN": -0.96, "PBEsol": -1.09, "RPBE": -0.91}], "agreement": {"margin": 0.05, "all methods": {"on_each_member's_sign": {"agree": 3, "disagree": 0}, "on_each_pair's_order": {"agree": 3, "disagree": 0}}, "PBEsol against r²SCAN": {"on_each_member's_sign": {"agree": 3, "disagree": 0}, "on_each_pair's_order": {"agree": 3, "disagree": 0}, "mean_difference": -0.143, "mean_absolute_difference_as_percent_of_the_mean_size": 16.5, "mean_absolute_difference_in_changes_between_members_as_percent_of_their_mean_size": 13.5}, "RPBE against r²SCAN": {"on_each_member's_sign": {"agree": 3, "disagree": 0}, "on_each_pair's_order": {"agree": 3, "disagree": 0}, "mean_difference": 0.0533, "mean_absolute_difference_as_percent_of_the_mean_size": 6.2, "mean_absolute_difference_in_changes_between_members_as_percent_of_their_mean_size": 6.8}}}, {"quantity": "activation energy of that mover's dilute flux in the easiest direction less the perfect crystal's, in eV (with the segregation energy counted)", "methods_and_checks": ["r²SCAN forms and saddles in the DFT code, from a learned potential's search, with the other methods as single points on those structures, scaled to their own lattices. They're at 0 K, with one defect in a small periodic cell. Each activation energy counts from the lowest state in its own cell, so an interface that binds the mover can have a higher one than the crystal and still carry more. H, B, C, N and O were made to travel only as interstitials. Guests weren't tried inside the liner or cap. This sort missed its lab check, of activation energies along wires' interfaces. Differences between liners or caps were off by 0.39 eV, or 128% of their measured size. Real liners and caps are often amorphous, and ours are crystals."], "members": [{"member": "coincidence interface of Rh(111) with O-terminated α-quartz SiO2(0001)", "note": "For Os as an interstitial, or on a site beside an interstitial Rh atom, at the interface: at its highest point in either direction the two sides have sheared by 0.5 Å, which one defect couldn't do to a wide interface, so that barrier may depend on the cell's width. For Os in place of Rh, with one Rh vacancy, in the perfect crystal: the final single point at its highest point in any direction is magnetic, which lowers it by 0.06 eV in r²SCAN, and it wasn't relaxed in that state.", "r²SCAN": -1.56, "PBEsol": -1.83, "RPBE": -1.79}, {"member": "coincidence interface of Rh(111) with Ti-terminated TiN(111)", "note": "For Os in place of Rh, with one Rh vacancy, at the interface: the host can rebuild around it into a structure that is 0.66 eV lower in r²SCAN, at the relaxations' settings. That was set aside, so its forms here are only metastable, and a route through rebuilt ones might have a lower top. For Os in place of Rh, with one Rh vacancy, in the perfect crystal: the final single point at its highest point in any direction is magnetic, which lowers it by 0.06 eV in r²SCAN, and it wasn't relaxed in that state.", "r²SCAN": -0.29, "PBEsol": -0.43, "RPBE": -0.29}, {"member": "coincidence interface of Rh(111) with β-Si3N4(0001)", "note": "For Os in place of Rh, with one Rh vacancy, in the perfect crystal: the final single point at its highest point in any direction is magnetic, which lowers it by 0.06 eV in r²SCAN, and it wasn't relaxed in that state.", "r²SCAN": -1.06, "PBEsol": -1.22, "RPBE": -1.01}], "agreement": {"margin": 0.05, "all methods": {"on_each_member's_sign": {"agree": 3, "disagree": 0}, "on_each_pair's_order": {"agree": 3, "disagree": 0}}, "PBEsol against r²SCAN": {"on_each_member's_sign": {"agree": 3, "disagree": 0}, "on_each_pair's_order": {"agree": 3, "disagree": 0}, "mean_difference": -0.19, "mean_absolute_difference_as_percent_of_the_mean_size": 19.6, "mean_absolute_difference_in_changes_between_members_as_percent_of_their_mean_size": 10.2}, "RPBE against r²SCAN": {"on_each_member's_sign": {"agree": 3, "disagree": 0}, "on_each_pair's_order": {"agree": 3, "disagree": 0}, "mean_difference": -0.06, "mean_absolute_difference_as_percent_of_the_mean_size": 9.6, "mean_absolute_difference_in_changes_between_members_as_percent_of_their_mean_size": 22.0}}}]}